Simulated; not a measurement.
{"formula": "FeP4", "space_group": "C2/c", "property": "Bader charges", "method": {"name": "r²SCAN, with Bader's analysis of the density", "program": "our DFT code", "known_error": "In our tests on over 100 crystals, our DFT code's and VASP's mean charges of an element differed by 0.01 e in the median, and by about 0.3 e at most, in perchlorates, where our DFT code's match a calculation with all the electrons."}, "notes": ["Sites are numbered by element in the order of the structure's list, and are given only where an element's atoms differ by 0.05 e or more.", "A Bader charge is not an oxidation state: in a salt it's usually smaller, and in an alloy it also counts how the atoms share the space.", "Our own script averages the atoms' charges, and gives any maximum of the density on a bond between two like atoms of a non-metal or metalloid to those atoms.", "The remaining notes are on the crystal's structure and ground state.", "A crystal with this formula and space group has been made, but this one began from another, predicted structure, and needn't have the same arrangement of atoms."], "structure": {"cell": {"a": 5.042, "b": 10.379, "c": 16.743, "beta": 97.46}, "sites": [["Fe", "4e", 0, 0.0099, 0.25], ["Fe", "8f", 0.1708, 0.1647, 0.5847], ["P", "8f", 0.0305, 0.4828, 0.4342], ["P", "8f", 0.0592, 0.1779, 0.4501], ["P", "8f", 0.1053, 0.0079, 0.8842], ["P", "8f", 0.1334, 0.3116, 0.9004], ["P", "8f", 0.2123, 0.3424, 0.7727], ["P", "8f", 0.2145, 0.3532, 0.278]], "relaxed_in": "r²SCAN", "starting_structure": "a guess, made by putting other elements into another crystal's structure, and relaxing or resizing it with learned potentials"}, "values": {"mean_charges_e": {"Fe": 0.37, "P": -0.09}, "charges_of_unlike_sites_e": {"P1": -0.07, "P2": -0.12, "P3": -0.11, "P4": -0.07, "P5": -0.05, "P6": -0.14}, "mean_basin_volumes_Å3": {"Fe": 10.1, "P": 15.6}}, "ground_state": {"method": "r²SCAN", "program": "our DFT code", "energy_above_hull_meV_per_atom": 0, "magnetic_order": "none"}, "notes_on_the_results": {"notes": ["The remaining notes are on the crystal's structure and ground state.", "At its size, the gap in r²SCAN is typically 20 to 40% too narrow, by our tests, and can be under half the real one."]}, "run_times": {"this_property": ["Our DFT code, r²SCAN single point with Bader charges (30 atoms, 96 k-points): 36 s on 16 vCPUs (AMD EPYC)."]}}